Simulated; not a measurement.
{"material": "Pm-3m TlCl(110) on P4₂/m PdS(110)", "family": "junctions of semiconductors and insulators", "design": {"substrate": "PdS", "film": "TlCl", "fit": 1}, "method": "One abrupt interface between two stoichiometric slabs in vacuum, at 0 K, with the film strained to the substrate. Indices are on the axes of each space group's standard setting. Each crystal was relaxed beforehand in r²SCAN+rVV10 in VASP. The learned potential PET-MAD ranked its faces and endings, and with D3 chose the arrangement, and but for magnetic metals and some other magnets set the film's thinning and inner displacements and each slab's far face, which DFT holds as they are. r²SCAN+rVV10 in our DFT code (PAW, 480 eV, dipole correction) relaxed up to 6 Å on each side of the interface, and the same atoms of each slab alone, for up to three pairs of endings. The values are those of the pair with the highest work of separation less the cost of its two cuts, which is the potential's. Band edges are those of the unstrained bulk crystals in HSE06, plus any spin–orbit shift, lined up by the atoms' potentials in each slab's middle, and followed to the interface along any field there. The spin–orbit shifts of PdS and TlCl are HSE06's own, on that build. They're how far the whole zone's edges move, against the mean potential, when the coupling is turned on.", "check_against_measurements": {"summary": "The valence offsets were compared with published measurements on 103 pairs, whatever face was measured, and the conduction offsets on 40, many of them derived from measured gaps. They were 0.91 and 0.93 eV off (root mean square). Half of the valence offsets were within 0.38 eV, but 19 missed by over 1 eV, and the worst by 3.9 eV. Sorted afterwards, those with a face that is said to be made neutral by a partly filled plane, or with a warning of a field, did no better than predicting no change, and those with a gap of over 6 eV were about 1.2 eV off. The work and the dipole are unchecked. About a fifth of the library was added after this comparison: most of its magnets, ordered alloys and semimetals, every crystal of over 24 atoms, and those with Pr, Nd or a noble gas.", "properties": {"valence offset": {"bar": "missed, with a mean error in a change of 0.92 eV, against a bar of 0.35 and 1.76 for predicting no change", "least_change_taken_as_resolved": "0.95 eV"}, "conduction offset": {"bar": "missed, with a mean error in a change of 0.70 eV, against a bar of 0.35 and 1.42 for predicting no change", "least_change_taken_as_resolved": "0.95 eV"}}}, "warnings": ["Nothing tests how far the two crystals would react in time, or whether this interface could be grown. Other faces, endings or oxygen contents can give very different values."], "caution": "Some of these results are doubtful; see the notes after them.", "substrate": {"formula": "PdS", "space_group": "P4_2/m", "lattice_lengths_A": [6.448, 6.448, 6.615], "face": "(110)", "cells_in_the_ending": 1, "outer_planes_before_relaxing": "PdS₂, Pd₂ at 1.2 Å, S₂ at 1.8 Å, Pd₂ at 2.3 Å (the cut goes through a plane of Pd₂S₄, and leaves it partly filled, with PdS₂)", "on_the_relaxed_bare_face": "each element's outermost atom lies at a depth of 0.0 Å for S and 0.4 Å for Pd", "hse06_gap_eV": 0.86, "r2scan_rvv10_gap_without_spin_orbit_coupling_eV": 0.17, "spin_orbit_coupling_included": true, "bare_ionisation_energy_eV": 6.82, "bare_electron_affinity_eV": 5.96}, "film": {"formula": "TlCl", "space_group": "Pm-3m", "lattice_lengths_A": [3.796, 3.796, 3.796], "face": "(110)", "cells_in_the_ending": 1, "outer_planes_before_relaxing": "TlCl, TlCl at 2.7 Å", "on_the_relaxed_bare_face": "each element's outermost atom lies at a depth of 0.0 Å for Cl and 0.0 Å for Tl", "note": "The lattice lengths are the unstrained crystal's, and the bare levels the strained film's.", "hse06_gap_eV": 2.22, "r2scan_rvv10_gap_without_spin_orbit_coupling_eV": 2.37, "spin_orbit_coupling_included": true, "bare_ionisation_energy_eV": 5.98, "bare_electron_affinity_eV": 3.76}, "fit": "3 cells of TlCl(110) on 1 of PdS(110), with [1-11] along [001], in 60.3 Å² and 122 atoms; the film is strained by +0.6% and −1.9% in the plane and +0.8% along its normal", "values": {"valence_offset_eV": 0.26, "conduction_offset_eV": 1.62, "work_of_separation_J_per_m2": 0.37, "shortest_distance_across_A": 2.71, "interface_dipole_eV": -0.58, "alignment": "staggered (type II), with the lower conduction edge in PdS and the higher valence edge in TlCl"}, "standard_errors": {}, "definitions": {"valence_offset_eV": "The film's valence edge less the substrate's.", "conduction_offset_eV": "The film's conduction edge less the substrate's.", "work_of_separation_J_per_m2": "The energy to part the interface into two relaxed slabs, with the film still strained.", "shortest_distance_across_A": "The shortest distance between an atom of the substrate and one of the film.", "interface_dipole_eV": "How far joining raises the film's levels against the substrate's, from where a common vacuum level puts them."}, "search": ["the learned potential PET-MAD, with D3's dispersion, relaxed 32 placings, and has a work of separation of 0.42 J/m² for this one", "PdS ends, before relaxing and in one cell of its face, in PdS₂, Pd₂ at 1.2 Å, S₂ at 1.8 Å, Pd₂ at 2.3 Å (the cut goes through a plane of Pd₂S₄, and leaves it partly filled, with PdS₂)", "TlCl ends, before relaxing and in one cell of its face, in TlCl, TlCl at 2.7 Å"], "other_endings": [], "bonding": "shortest distance across 2.71 Å (Cl–Pd, the film's atom first); contacts within 1.17 times their covalent radii and 0.7 Å of both atoms' shortest: Cl–Pd 1.7 per nm² at 2.71 Å, Tl–Pd 3.3 per nm² at 2.93–2.99 Å", "structure": {"cell_A": [[6.615, 0.0, 0.0], [0.0, 9.119, 0.0], [0.0, 0.0, 56.0]], "symbols": "Pd S S Pd Pd S S Pd Pd S S Pd Pd S S Pd Pd S S Pd Pd S S Pd Pd S S Pd Pd S S Pd Pd S S Pd Pd S S Pd Pd S S Pd Pd S S Pd Pd S S Pd Pd S S Pd Pd S S Pd Pd S S Pd Pd S S Pd Pd S S Pd Pd S S Pd Pd S S Pd Tl Cl Tl Cl Tl Cl Tl Cl Tl Cl Tl Cl Tl Cl Tl Cl Tl Cl Tl Cl Tl Cl Tl Cl Tl Cl Tl Cl Tl Cl Tl Cl Tl Cl Tl Cl Tl Cl Tl Cl Tl Cl", "substrate_atoms": 80, "positions_from_the_learned_potential_A": [[6.62, 6.39, 8.31], [5.04, 5.09, 7.29], [1.57, 5.09, 7.28], [6.61, 3.59, 8.33], [3.31, 5.82, 8.66], [1.78, 2.26, 8.92], [4.83, 2.26, 8.92], [5.06, 0.11, 9.63], [1.55, 0.11, 9.63], [4.91, 6.94, 10.02], [1.7, 6.94, 10.02], [3.31, 3.32, 10.37], [6.61, 5.56, 10.9], [1.55, 4.03, 11.79], [5.07, 4.03, 11.79], [6.61, 2.31, 11.8], [3.31, 6.83, 11.79], [5.11, 0.57, 11.87], [1.5, 0.57, 11.87], [0.0, 8.16, 12.84], [3.31, 1.25, 13.12], [1.79, 6.84, 13.56], [4.82, 6.84, 13.56], [4.96, 4.56, 14.08], [1.65, 4.56, 14.08], [4.82, 2.27, 14.61], [1.79, 2.27, 14.61], [3.31, 7.87, 15.05], [0.0, 0.96, 15.33], [1.52, 8.6, 16.36], [5.1, 8.6, 16.36], [0.0, 6.84, 16.36], [3.31, 2.28, 16.36], [5.1, 5.08, 16.37], [1.52, 5.08, 16.37], [0.0, 3.6, 17.4], [3.31, 5.81, 17.68], [1.79, 2.28, 18.12], [4.82, 2.28, 18.12], [4.96, 0.0, 18.64], [1.65, 0.0, 18.64], [4.82, 6.83, 19.16], [1.79, 6.83, 19.16], [3.31, 3.31, 19.61], [0.0, 5.52, 19.89], [1.52, 4.04, 20.92], [5.1, 4.04, 20.92], [0.0, 2.28, 20.92], [3.31, 6.84, 20.92], [5.1, 0.52, 20.93], [1.52, 0.52, 20.93], [0.0, 8.16, 21.95], [3.31, 1.25, 22.24], [1.79, 6.84, 22.68], [4.82, 6.84, 22.68], [4.96, 4.56, 23.2], [1.65, 4.56, 23.2], [4.82, 2.27, 23.72], [1.79, 2.27, 23.72], [3.31, 7.87, 24.17], [6.62, 0.94, 24.41], [1.5, 8.57, 25.44], [5.11, 8.57, 25.43], [6.61, 6.82, 25.49], [3.31, 2.26, 25.48], [5.07, 5.08, 25.51], [1.53, 5.08, 25.5], [6.61, 3.58, 26.5], [3.3, 5.84, 26.86], [1.73, 2.2, 27.18], [4.88, 2.2, 27.2], [5.02, 9.08, 27.69], [1.55, 9.09, 27.7], [4.84, 6.87, 28.37], [1.7, 6.86, 28.32], [3.29, 3.22, 28.56], [6.58, 5.4, 28.91], [1.64, 4.11, 29.91], [4.92, 4.12, 29.99], [3.24, 5.83, 29.73], [3.56, 3.25, 48.72], [0.24, 3.25, 48.65], [5.77, 1.74, 46.02], [4.67, 4.77, 46.07], [3.56, 3.25, 43.28], [0.26, 3.25, 43.28], [5.77, 1.73, 40.57], [4.67, 4.77, 40.57], [3.56, 3.25, 37.87], [0.26, 3.25, 37.87], [5.86, 1.57, 35.05], [4.67, 4.82, 35.18], [3.45, 3.2, 32.69], [0.22, 3.18, 32.73], [5.76, 6.29, 48.72], [2.45, 6.29, 48.65], [1.36, 4.78, 46.02], [0.26, 7.81, 46.07], [5.77, 6.29, 43.28], [2.46, 6.29, 43.28], [1.36, 4.77, 40.57], [0.26, 7.81, 40.57], [5.77, 6.29, 37.87], [2.46, 6.29, 37.87], [1.33, 4.75, 35.25], [0.28, 7.75, 35.13], [6.03, 6.42, 32.34], [2.65, 6.47, 32.17], [1.35, 0.21, 48.72], [4.66, 0.21, 48.65], [3.57, 7.82, 46.02], [2.46, 1.73, 46.07], [1.36, 0.21, 43.28], [4.67, 0.21, 43.28], [3.56, 7.81, 40.57], [2.46, 1.73, 40.57], [1.36, 0.21, 37.87], [4.67, 0.21, 37.87], [3.44, 7.9, 34.83], [2.44, 1.75, 35.32], [6.55, 1.42, 30.32], [4.69, 0.32, 32.18]], "relaxed_positions_A": [[6.62, 6.39, 8.31], [5.04, 5.09, 7.29], [1.57, 5.09, 7.28], [6.61, 3.59, 8.33], [3.31, 5.82, 8.66], [1.78, 2.26, 8.92], [4.83, 2.26, 8.92], [5.06, 0.11, 9.63], [1.55, 0.11, 9.63], [4.91, 6.94, 10.02], [1.7, 6.94, 10.02], [3.31, 3.32, 10.37], [6.61, 5.56, 10.9], [1.55, 4.03, 11.79], [5.07, 4.03, 11.79], [6.61, 2.31, 11.8], [3.31, 6.83, 11.79], [5.11, 0.57, 11.87], [1.5, 0.57, 11.87], [0.0, 8.16, 12.84], [3.31, 1.25, 13.12], [1.79, 6.84, 13.56], [4.82, 6.84, 13.56], [4.96, 4.56, 14.08], [1.65, 4.56, 14.08], [4.82, 2.27, 14.61], [1.79, 2.27, 14.61], [3.31, 7.87, 15.05], [0.0, 0.96, 15.33], [1.52, 8.6, 16.36], [5.1, 8.6, 16.36], [0.0, 6.84, 16.36], [3.31, 2.28, 16.36], [5.1, 5.08, 16.37], [1.52, 5.08, 16.37], [0.0, 3.6, 17.4], [3.31, 5.81, 17.68], [1.79, 2.28, 18.12], [4.82, 2.28, 18.12], [4.96, 0.0, 18.64], [1.65, 0.0, 18.64], [4.82, 6.83, 19.16], [1.79, 6.83, 19.16], [3.31, 3.31, 19.61], [0.0, 5.52, 19.89], [1.52, 4.04, 20.92], [5.1, 4.04, 20.92], [0.0, 2.28, 20.92], [3.31, 6.84, 20.92], [5.1, 0.52, 20.93], [1.52, 0.52, 20.93], [0.0, 8.16, 21.95], [3.31, 1.25, 22.24], [1.79, 6.84, 22.68], [4.82, 6.84, 22.68], [4.96, 4.56, 23.2], [1.65, 4.56, 23.2], [4.82, 2.27, 23.72], [1.79, 2.27, 23.72], [3.31, 7.87, 24.17], [6.62, 0.93, 24.41], [1.51, 8.58, 25.46], [5.1, 8.58, 25.45], [6.61, 6.82, 25.5], [3.31, 2.25, 25.47], [5.07, 5.08, 25.5], [1.53, 5.08, 25.49], [6.61, 3.59, 26.5], [3.29, 5.87, 26.82], [1.72, 2.21, 27.17], [4.89, 2.2, 27.19], [5.1, 9.09, 27.72], [1.45, 9.12, 27.75], [4.86, 6.84, 28.33], [1.71, 6.87, 28.32], [3.29, 3.14, 28.59], [6.61, 5.39, 28.9], [1.67, 4.12, 29.92], [4.94, 4.11, 29.96], [3.28, 5.83, 29.73], [3.65, 2.91, 48.48], [0.33, 2.91, 48.41], [5.86, 1.39, 45.78], [4.76, 4.43, 45.83], [3.65, 2.91, 43.04], [0.34, 2.91, 43.04], [5.86, 1.39, 40.33], [4.75, 4.43, 40.33], [3.65, 2.91, 37.63], [0.34, 2.91, 37.63], [5.91, 1.22, 34.97], [4.84, 4.4, 34.86], [3.54, 2.76, 32.45], [0.36, 2.39, 32.35], [5.85, 5.95, 48.48], [2.54, 5.95, 48.41], [1.45, 4.43, 45.78], [0.34, 7.47, 45.83], [5.86, 5.95, 43.04], [2.55, 5.95, 43.04], [1.45, 4.43, 40.33], [0.34, 7.47, 40.33], [5.86, 5.95, 37.63], [2.55, 5.95, 37.63], [1.43, 4.41, 34.99], [0.37, 7.43, 34.96], [6.03, 6.14, 32.29], [2.67, 6.1, 32.36], [1.44, -0.13, 48.48], [4.74, -0.13, 48.41], [3.65, 7.47, 45.78], [2.55, 1.39, 45.83], [1.45, -0.13, 43.04], [4.75, -0.13, 43.04], [3.65, 7.47, 40.33], [2.55, 1.39, 40.33], [1.45, -0.13, 37.63], [4.75, -0.13, 37.63], [3.53, 7.55, 34.81], [2.53, 1.38, 35.04], [6.62, 1.01, 30.08], [4.7, -0.17, 31.59]], "largest_force_eV_per_A": 0.059}, "notes_on_the_results": {"warnings": ["PdS's bare levels, and so the dipole, are those of its partly filled plane, and may be far from a real surface's. So may the line-up, where the crystals hardly bond.", "The joined cell has rearranged, moving an atom of Tl in TlCl by 2.8 Å, and another search could end elsewhere.", "The crystals have begun to react or mix, and the values include that. These atoms have lost at least half of their shortest bonds to their own crystal, and are bonded to the other: 1 Tl of TlCl (from Cl to Pd).", "The comparison with measurements had no search of the whole zone, and took every spin–orbit shift from r²SCAN, so it doesn't test how the edges of PdS and TlCl are found here."]}, "run_times": ["structure search with the learned potential PET-MAD and D3 (122 atoms): 276 s on 16 vCPUs (AMD EPYC).", "r²SCAN+rVV10 potentials and edges of a bulk crystal in our DFT code, 2 runs (2 to 16 atoms): 4 to 8 s each on 16 vCPUs (AMD EPYC, Intel Xeon).", "HSE06 band edges of a bulk crystal in our DFT code, 2 runs (2 to 16 atoms): 4 to 10 s each on 16 vCPUs (AMD EPYC).", "r²SCAN+rVV10 relaxation of a slab in our DFT code, 3 runs (42 to 122 atoms): 62 to 1,198 s each on 16 vCPUs (AMD EPYC).", "r²SCAN+rVV10 single point of a slab in our DFT code, 3 runs (42 to 122 atoms): 9 to 178 s each on 16 vCPUs (AMD EPYC).", "HSE06 band edges of PdS, at listed points and over the zone, in our DFT code (16 atoms): 17 s on 16 vCPUs (AMD EPYC).", "HSE06 band edges of PdS over the zone, without and with spin–orbit coupling, each started from r²SCAN, in our DFT code (16 atoms): 140 s on 16 vCPUs (Intel Xeon).", "HSE06 band edges of TlCl, at listed points and over the zone, in our DFT code (2 atoms): 6 s on 16 vCPUs (AMD EPYC).", "HSE06 band edges of TlCl over the zone, without and with spin–orbit coupling, each started from r²SCAN, in our DFT code (2 atoms): 19 s on 16 vCPUs (Intel Xeon)."]}